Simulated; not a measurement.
{"series": "Reactions with GeH4 in the gas: exchange of ligands, by its Ge–H, at a precursor's I", "what_changes": "the precursor, which may be a fragment of one or the product of its earlier exchanges, and may never have been made", "about": "These values are gathered from the members' own records, and the series may have further members that aren't given here. A pair of members is compared in the methods that have both. The methods disagree on it if two put it in opposite orders, each by more than any stated margin, and it's otherwise too close to tell if one is within that margin. Signs are counted likewise. A percentage is null where the mean size is within the margin. Agreement between methods doesn't show that they're right.", "quantities": [{"quantity": "the reaction's enthalpy at 298 K, in kJ/mol", "methods_and_checks": ["Single points in def2-TZVPD in PySCF, on ωB97X-D3(BJ) structures (or in a few cases ωB97X-V's) that the learned potential OrbMol-v2 proposed, with harmonic thermal terms. Each is one reaction of free molecules in the gas, which was listed by rule, and the pair may react faster in another way. Against measurements on small molecules, ωB97M-V missed three of our five marks. Its reaction enthalpies are off by 7 kJ/mol on average (8%) in 27 cases with no transition metal, which passed, and by 20 (24%) in 14 with one, which missed. Its 16 rates of abstraction are off threefold on average, which passed. Its 12 other rates are off twentyfold, and their changes between like cases by 106%, which missed. The worst are its only two of transition metals: Ti(NMe2)4 with NH3 is ten million times too slow, for no known reason, and Fe(CO)4 with H2, which changes spin, 20,000 times too fast. Its 20 activation energies are off by 7 kJ/mol (42%), which missed. In that order CCSD(T), which lacks that Ti case, is off by 6%, 16%, elevenfold, eightfold and 21%. Four more cases have no calculated rate. Nearly all the rates are of silanes and germanes, and none is of Mo, W, Ru, Rh or Ir, nor of an exchange between centres, a silylation, an addition to an oxo or a transfer of O."], "members": [{"member": "HfI4 + GeH4 → HfHI3 + GeH3I", "ωB97M-V": 108.9, "PW6B95-D3(BJ)": 118.1, "PBE0-D3(BJ)": 115.6, "r²SCAN-D4": 117.9}, {"member": "TaI5 + GeH4 → TaHI4 + GeH3I", "ωB97M-V": 12.9, "PW6B95-D3(BJ)": 29.4, "PBE0-D3(BJ)": 21.5, "r²SCAN-D4": 21.4}, {"member": "TiI4 + GeH4 → TiHI3 + GeH3I", "note": "Its own record has doubts.", "ωB97M-V": 80.3, "PBE0-D3(BJ)": 98.1, "r²SCAN-D4": 106.8}], "agreement": {"margin": 4.0, "all methods": {"on_each_member's_sign": {"agree": 3, "disagree": 0}, "on_each_pair's_order": {"agree": 3, "disagree": 0}}, "PBE0-D3(BJ) against ωB97M-V": {"on_each_member's_sign": {"agree": 3, "disagree": 0}, "on_each_pair's_order": {"agree": 3, "disagree": 0}, "mean_difference": 11.0, "mean_absolute_difference_as_percent_of_the_mean_size": 16.4, "mean_absolute_difference_in_changes_between_members_as_percent_of_their_mean_size": 11.6}, "r²SCAN-D4 against ωB97M-V": {"on_each_member's_sign": {"agree": 3, "disagree": 0}, "on_each_pair's_order": {"agree": 3, "disagree": 0}, "mean_difference": 14.7, "mean_absolute_difference_as_percent_of_the_mean_size": 21.8, "mean_absolute_difference_in_changes_between_members_as_percent_of_their_mean_size": 18.8}, "PW6B95-D3(BJ) against ωB97M-V": {"on_each_member's_sign": {"agree": 2, "disagree": 0}, "on_each_pair's_order": {"agree": 1, "disagree": 0}, "mean_difference": 12.8, "mean_absolute_difference_as_percent_of_the_mean_size": 21.1, "mean_absolute_difference_in_changes_between_members_as_percent_of_their_mean_size": 7.6}}}, {"quantity": "the enthalpy of the fastest path's highest saddle over the free reactants at 298 K, in kJ/mol", "methods_and_checks": ["Single points in def2-TZVPD in PySCF, on ωB97X-D3(BJ) structures (or in a few cases ωB97X-V's) that the learned potential OrbMol-v2 proposed, with harmonic thermal terms. Each is one reaction of free molecules in the gas, which was listed by rule, and the pair may react faster in another way. Against measurements on small molecules, ωB97M-V missed three of our five marks. Its reaction enthalpies are off by 7 kJ/mol on average (8%) in 27 cases with no transition metal, which passed, and by 20 (24%) in 14 with one, which missed. Its 16 rates of abstraction are off threefold on average, which passed. Its 12 other rates are off twentyfold, and their changes between like cases by 106%, which missed. The worst are its only two of transition metals: Ti(NMe2)4 with NH3 is ten million times too slow, for no known reason, and Fe(CO)4 with H2, which changes spin, 20,000 times too fast. Its 20 activation energies are off by 7 kJ/mol (42%), which missed. In that order CCSD(T), which lacks that Ti case, is off by 6%, 16%, elevenfold, eightfold and 21%. Four more cases have no calculated rate. Nearly all the rates are of silanes and germanes, and none is of Mo, W, Ru, Rh or Ir, nor of an exchange between centres, a silylation, an addition to an oxo or a transfer of O."], "members": [{"member": "HfI4 + GeH4 → HfHI3 + GeH3I", "ωB97M-V": 122.2, "PW6B95-D3(BJ)": 106.7, "PBE0-D3(BJ)": 108.0, "r²SCAN-D4": 123.0}, {"member": "TaI5 + GeH4 → TaHI4 + GeH3I", "ωB97M-V": 69.9, "PW6B95-D3(BJ)": 62.3, "PBE0-D3(BJ)": 62.5, "r²SCAN-D4": 77.5}, {"member": "TiI4 + GeH4 → TiHI3 + GeH3I", "note": "Its own record has doubts.", "ωB97M-V": 125.8, "PBE0-D3(BJ)": 111.6, "r²SCAN-D4": 126.4}], "agreement": {"margin": 4.0, "all methods": {"on_each_member's_sign": {"agree": 3, "disagree": 0}, "on_each_pair's_order": {"agree": 2, "disagree": 0, "too_close_to_tell": 1}}, "PBE0-D3(BJ) against ωB97M-V": {"on_each_member's_sign": {"agree": 3, "disagree": 0}, "on_each_pair's_order": {"agree": 2, "disagree": 0, "too_close_to_tell": 1}, "mean_difference": -11.9, "mean_absolute_difference_as_percent_of_the_mean_size": 11.3, "mean_absolute_difference_in_changes_between_members_as_percent_of_their_mean_size": 12.2}, "r²SCAN-D4 against ωB97M-V": {"on_each_member's_sign": {"agree": 3, "disagree": 0}, "on_each_pair's_order": {"agree": 2, "disagree": 0, "too_close_to_tell": 1}, "mean_difference": 3.0, "mean_absolute_difference_as_percent_of_the_mean_size": 2.8, "mean_absolute_difference_in_changes_between_members_as_percent_of_their_mean_size": 12.5}, "PW6B95-D3(BJ) against ωB97M-V": {"on_each_member's_sign": {"agree": 2, "disagree": 0}, "on_each_pair's_order": {"agree": 1, "disagree": 0}, "mean_difference": -11.6, "mean_absolute_difference_as_percent_of_the_mean_size": 12.0, "mean_absolute_difference_in_changes_between_members_as_percent_of_their_mean_size": 15.1}}}]}